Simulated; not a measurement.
{"formula": "Ba2Bi2O7", "space_group": "Imma", "property": "phonon spectrum", "method": {"name": "harmonic phonons by finite displacements in r²SCAN", "program": "The DFT code for the forces and phonopy 4.13 for the interpolation, with our own scripts for the force constants and sums", "known_error": "In our tests of r²SCAN on insulators without moments, the highest optical frequency at Γ, without any longitudinal shift, was typically 1.3% from the measured one (91 crystals) and the entropy at 298 K 1.2% (62), with nine in ten within about 6 and 4%, but one soft polar mode was 30% too low."}, "notes": ["The force constants are from frozen waves at 5 distinct wavevectors, on a superlattice that is at least 15 Å across.", "The LO–TO splitting is from Born charges and ε∞ found by perturbation theory with r²SCAN.", "The sums over the modes are given whether or not the crystal survives to each temperature, and leave out anharmonicity and thermal expansion.", "An instability between the calculated wavevectors could be missed, as could a weak one to a uniform strain.", "The Debye temperature is that of a Debye spectrum with the same mean frequency, and can lie far from the usual one, which rests on the sound waves.", "The dispersion's lines are in the reciprocal axes of the conventional cell, and run from Γ up to the wave that doubles the primitive cell. A point with * is interpolated, which is least sure for the lowest branches, and can make a real mode imaginary. At ζ = 0 the longitudinal modes have their shift for that direction.", "Wavevectors q are in the reciprocal axes of the conventional cell. After ≡ comes the shortest equivalent one.", "The vibrations are calculated without spin–orbit coupling, which can shift them with such heavy atoms."], "values": {"has_imaginary_modes": false, "highest_frequency_cm-1": 640, "optical_frequencies_at_gamma_cm-1": [44, 48, 56, 67, 70, 76, 77, 79, 89, 92, 100, 108, 109, 113, 134, 139, 151, 155, 155, 156, 165, 165, 194, 201, 214, 215, 224, 238, 247, 248, 253, 265, 270, 277, 281, 283, 288, 305, 307, 308, 313, 330, 334, 335, 365, 368, 378, 391, 392, 427, 444, 486, 496, 500, 528, 546, 565, 567, 569, 571, 614, 634, 635], "frequencies_at_zone_boundary_cm-1": {"q = (1/2, 1/2, 0)": [47, 47, 55, 55, 62, 62, 81, 81, 94, 94, 102, 102, 108, 108, 114, 114, 121, 121, 133, 133, 148, 148, 163, 163, 169, 169, 197, 197, 213, 213, 244, 244, 257, 257, 271, 271, 280, 280, 289, 289, 299, 299, 323, 323, 340, 340, 365, 365, 372, 372, 393, 393, 460, 460, 485, 485, 526, 526, 550, 550, 575, 575, 609, 609, 634, 634], "q = (0, 1/2, 1/2)": [48, 50, 53, 54, 61, 67, 73, 76, 86, 86, 88, 94, 99, 102, 113, 125, 131, 136, 139, 141, 144, 149, 150, 154, 177, 180, 195, 205, 206, 235, 235, 236, 254, 261, 268, 271, 273, 294, 296, 300, 305, 313, 314, 323, 327, 331, 342, 355, 374, 376, 393, 402, 427, 463, 473, 497, 504, 522, 524, 566, 586, 600, 609, 616, 633, 640], "q = (1/2, 0, 1/2)": [48, 49, 54, 64, 71, 72, 75, 76, 90, 92, 93, 101, 112, 116, 117, 124, 127, 128, 131, 134, 143, 145, 147, 158, 174, 178, 183, 210, 215, 215, 235, 237, 242, 261, 268, 274, 275, 284, 295, 296, 300, 308, 324, 331, 335, 340, 350, 356, 377, 377, 382, 398, 457, 459, 477, 477, 487, 527, 538, 559, 591, 599, 606, 617, 629, 635], "q = (0, 0, 1) ≡ (0, 1, 0)": [49, 63, 63, 67, 71, 72, 77, 77, 82, 93, 96, 100, 103, 111, 123, 123, 125, 130, 134, 136, 147, 150, 161, 163, 169, 185, 185, 186, 195, 209, 230, 243, 258, 260, 277, 280, 283, 283, 296, 313, 314, 317, 320, 321, 323, 325, 341, 350, 355, 367, 384, 407, 458, 463, 480, 497, 511, 522, 531, 552, 572, 582, 618, 619, 631, 639]}, "dispersion_cm-1": {"(ζ, 0, 0)": {"ζ = 0": [0, 0, 0, 44, 48, 56, 67, 70, 76, 77, 79, 89, 92, 100, 108, 109, 113, 134, 139, 151, 155, 156, 159, 165, 165, 194, 201, 214, 215, 238, 245, 247, 248, 253, 270, 271, 277, 281, 283, 288, 305, 307, 313, 330, 334, 335, 365, 368, 378, 391, 392, 409, 427, 444, 496, 500, 528, 541, 546, 565, 567, 569, 591, 614, 634, 635], "ζ = 1/2*": [40, 54, 55, 57, 61, 73, 77, 80, 84, 94, 98, 98, 102, 112, 113, 115, 122, 123, 139, 147, 150, 151, 151, 154, 157, 178, 201, 202, 218, 221, 231, 233, 263, 265, 267, 272, 273, 280, 284, 292, 298, 313, 321, 322, 332, 342, 359, 370, 371, 374, 381, 410, 451, 455, 496, 500, 504, 539, 541, 553, 568, 575, 609, 614, 630, 636], "ζ = 1": [49, 63, 63, 67, 71, 72, 77, 77, 82, 93, 96, 100, 103, 111, 123, 123, 125, 130, 134, 136, 147, 150, 161, 163, 169, 185, 185, 186, 195, 209, 230, 243, 258, 260, 277, 280, 283, 283, 296, 313, 314, 317, 320, 321, 323, 325, 341, 350, 355, 367, 384, 407, 458, 463, 480, 497, 511, 522, 531, 552, 572, 582, 618, 619, 631, 639]}, "(0, ζ, 0)": {"ζ = 0": [0, 0, 0, 44, 48, 58, 67, 70, 76, 77, 79, 89, 94, 100, 108, 109, 113, 134, 139, 152, 155, 155, 165, 165, 180, 194, 201, 215, 217, 224, 238, 247, 248, 265, 270, 277, 277, 281, 288, 305, 307, 308, 313, 324, 330, 334, 346, 365, 368, 378, 391, 392, 427, 444, 486, 500, 528, 536, 546, 567, 569, 571, 614, 616, 634, 635], "ζ = 1/2*": [38, 43, 50, 57, 66, 69, 72, 72, 80, 85, 86, 91, 98, 100, 105, 111, 116, 133, 146, 149, 151, 154, 157, 173, 174, 189, 194, 202, 204, 218, 239, 245, 248, 259, 267, 277, 282, 288, 289, 310, 310, 311, 312, 326, 329, 336, 349, 353, 354, 375, 388, 400, 446, 456, 480, 501, 522, 530, 531, 564, 571, 578, 617, 619, 633, 637], "ζ = 1": [49, 63, 63, 67, 71, 72, 77, 77, 82, 93, 96, 100, 103, 111, 123, 123, 125, 130, 134, 136, 147, 150, 161, 163, 169, 185, 185, 186, 195, 209, 230, 243, 258, 260, 277, 280, 283, 283, 296, 313, 314, 317, 320, 321, 323, 325, 341, 350, 355, 367, 384, 407, 458, 463, 480, 497, 511, 522, 531, 552, 572, 582, 618, 619, 631, 639]}, "(0, 0, ζ)": {"ζ = 0": [0, 0, 0, 47, 48, 56, 67, 70, 76, 77, 79, 92, 100, 100, 109, 110, 113, 139, 150, 151, 155, 155, 156, 165, 170, 194, 201, 214, 215, 224, 238, 248, 253, 260, 265, 270, 277, 281, 283, 300, 305, 307, 308, 313, 330, 335, 346, 365, 378, 391, 392, 394, 427, 444, 486, 496, 500, 546, 555, 565, 567, 571, 614, 625, 634, 635], "ζ = 1/2*": [44, 51, 54, 57, 63, 73, 76, 81, 81, 84, 89, 98, 98, 100, 110, 114, 124, 135, 136, 145, 151, 151, 159, 160, 168, 180, 192, 207, 216, 217, 231, 238, 250, 268, 269, 276, 281, 284, 294, 300, 310, 311, 311, 314, 328, 330, 343, 356, 374, 381, 387, 406, 435, 464, 467, 487, 494, 515, 538, 564, 589, 598, 614, 616, 634, 639], "ζ = 1": [49, 63, 63, 67, 71, 72, 77, 77, 82, 93, 96, 100, 103, 111, 123, 123, 125, 130, 134, 136, 147, 150, 161, 163, 169, 185, 185, 186, 195, 209, 230, 243, 258, 260, 277, 280, 283, 283, 296, 313, 314, 317, 320, 321, 323, 325, 341, 350, 355, 367, 384, 407, 458, 463, 480, 497, 511, 522, 531, 552, 572, 582, 618, 619, 631, 639]}}, "density_of_states": {"bin_width_cm-1": 40, "percent_of_modes": [1, 11, 13, 11, 6, 6, 8, 9, 8, 6, 1, 4, 4, 4, 3, 6, 0]}, "mean_frequency_cm-1": 275, "mean_frequency_by_element_cm-1": {"Ba": 99, "Bi": 151, "O": 360}, "debye_temperature_of_the_mean_frequency_K": 527, "widest_gap_cm-1": 17, "branch_groups": [{"branches": 52, "range_cm-1": [0, 410], "kinetic_energy_percent": {"O": 55, "Ba": 23, "Bi": 22}}, {"branches": 14, "range_cm-1": [427, 640], "kinetic_energy_percent": {"O": 97}}], "zero_point_energy_meV_per_atom": 51.1, "vibrational_free_energy_meV_per_atom": {"50 K": 51, "100 K": 48, "200 K": 34, "298 K": 11, "600 K": -97, "1000 K": -299}, "vibrational_entropy_J_per_K_mol_atoms": {"50 K": 2.8, "100 K": 8.3, "200 K": 18.3, "298 K": 26.0, "600 K": 41.8, "1000 K": 54.2}, "isochoric_heat_capacity_J_per_K_mol_atoms": {"50 K": 5.2, "100 K": 10.9, "200 K": 17.8, "298 K": 20.9, "600 K": 23.8, "1000 K": 24.5}, "isochoric_specific_heat_at_298_K_J_per_g_K": 0.286, "mean_on_site_force_constant_N_per_m": {"Ba": 101, "Bi": 405, "O": 144}, "rms_displacement_along_one_axis_at_298_K_Å": {"Ba": 0.097, "Bi": 0.062, "O": 0.096}, "rms_displacement_along_one_axis_at_0_K_Å": {"Ba": 0.039, "Bi": 0.027, "O": 0.061}, "rms_displacement_by_axis_at_298_K_Å": {"Ba": {"a": 0.082, "b": 0.095, "c": 0.113}, "Bi": {"a": 0.062, "b": 0.062, "c": 0.063}, "O": {"a": 0.09, "b": 0.102, "c": 0.096}}}, "structure": {"cell": {"a": 8.011, "b": 11.038, "c": 8.175}, "sites": [["Ba", "4a", 0, 0, 0], ["Ba", "4c", 0.25, 0.25, 0.25], ["Bi", "4b", 0, 0, 0.5], ["Bi", "4d", 0.25, 0.25, 0.75], ["O", "4e", 0, 0.25, 0.8512], ["O", "8h", 0, 0.0915, 0.2851], ["O", "16j", 0.204, 0.1192, 0.5673]], "relaxed_in": "r²SCAN", "starting_structure": "a guess, made by putting other elements into another crystal's structure, and relaxing or resizing it with learned potentials"}, "ground_state": {"method": "r²SCAN", "program": "dft", "energy_above_hull_meV_per_atom": 0, "magnetic_order": "none"}, "notes_on_the_results": {"notes": ["The optical frequencies at Γ are without the shift of the longitudinal modes, which takes none above the highest.", "The zone's boundary is listed only where a wave doubles the cell. The softest mode there has 81% of its kinetic energy on Ba and 15% on Bi, and moves the atoms mostly along c. Ba moves furthest.", "The remaining notes are on the crystal's structure and ground state.", "At its size, the gap in r²SCAN is typically 20 to 40% too narrow, by our tests, and can be under half the real one."]}, "run_times": {"this_property": ["r²SCAN single point, 93 runs: from 18 s (22 atoms, 6×6×6 k-mesh) to 4.5 min (44 atoms, 108 k-points) on 16 vCPUs, summing to 3.0 h.", "r²SCAN DFPT permittivity and Born charges with their ground state (22 atoms, 4×4×4 k-mesh, further k-points of its own for the field's response): 86 s on 16 vCPUs (AMD EPYC).", "phonopy, phonon spectrum and thermal properties from given force constants (22 atoms): 32 s on 4 vCPUs (Intel Xeon).", "phonopy, phonon density of states from given force constants (22 atoms): 13 s on 4 vCPUs (Intel Xeon).", "phonopy, phonon dispersion from given force constants (22 atoms): 2 s on 4 vCPUs (Intel Xeon).", "Together these used 48 vCPU-hours."]}}